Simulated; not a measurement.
{"property": "binding of a point defect to a dislocation", "host": "Mo", "host_structure": "bcc", "dislocation": "1/2⟨111⟩ edge dislocation", "burgers_vector": "1/2⟨111⟩, 2.71 Å long", "line": "⟨112⟩", "glide_plane": "{110}", "defect": "Ni in place of Mo", "series": ["Substitutes for Mo, and its vacancy, at the 1/2⟨111⟩ edge dislocation in Mo, by defect", "Ni in place of Mo at the dislocations of Mo, by dislocation", "Substitutional Ni at the 1/2⟨111⟩ edge dislocation in bcc elements, by host"], "definition": "The defect's energy in the perfect crystal less that at its best place found at the core, each over the same cell without it, so that a positive value means attraction. The defect is defined by the atoms added and removed, and may take any shape.", "cell": "A periodic cell of 609 atoms, 7.7 Å long along the line, has two straight dislocations of opposite sign. Each lies 24 Å from the nearest other, and the cell was strained to cancel its mean normal stresses across the line, which leaves shear stresses of up to 0.1 GPa. One dislocation takes the defect.", "method": "Plane-wave PAW DFT in our DFT code, at 0 K, with no vibrations or spin–orbit coupling. Every run has a cutoff of 330 eV (the middle of its fade, and below the program's default for many elements) and Gaussian smearing of 0.25 eV. PBEsol relaxed the structures, at its own lattice. The values in r²SCAN and RPBE are single points on those, scaled to each one's own volume. Each supercell's energy follows our DFT code's search for lower electronic states, magnetic ones included. The reference is a perfect supercell of 216 atoms with the same length along the line. Forces are under 0.02 eV/Å, with the atoms over 11 Å across the line from the defect held, on a 1×1×2 k-mesh that is shifted by a quarter step. Half-shifted meshes of 2×2×8 and 3×3×8 in the two cells, run from the same moments with no new search, change PBEsol's binding by +0.08 eV, which is added to each method's value. They also decide between places within 0.08 eV.", "search": "At the core the learned potential PET-OMat made 48 relaxations, from unlike sites and from random leaps. DFT relaxed 6 structures: the lowest of those and some sites picked for their strain or bonding. The perfect crystal was searched likewise, with 1 in DFT.", "known_errors": "This kind of calculation narrowly missed its check against measurements. r²SCAN gave 9 of 13 bindings within a factor of 1.5 (median error 18%), while H in Al, N in Fe, O in Ta and Ag in Al were 36 to 70% too weak. Differences between like cases had 13 of 16 signs right, but a median error of 53%, where 50% was allowed. That covers only the hosts Al, Fe, Ni, Cu, Ag, Ta and W. In a test with embedded-atom potentials, this cell bound a vacancy 6% more strongly in W and 2% more strongly in Fe than a cell over twice as wide. In 5 DFT repeats, a line at least half as long again changed the binding by 0.015 eV (3%) on average. In 11 random cases, a search twice as wide and from another seed changed none by over 0.03 eV (3%). On nine bindings in Al, Cu, Mo and W, eight of them in smaller cells, r²SCAN in VASP differed by 0.012 eV (2%) on average, and by at most 0.035 eV (9%). On 27 in Al, Nb and Ta it differed by 0.029 eV (4%) on average, and most for Fe, whose moments differed too: by 0.12 eV (14%) in Ta, and by 0.23 eV in Nb, where our DFT code found no binding. In 58 tests of r²SCAN, PBEsol and RPBE on small cells, these settings gave forces within 0.5% of those at 600 eV with the default cores.", "binding_energy_eV": {"PBEsol": 1.49, "r²SCAN": 1.57, "RPBE": 1.36}, "agreement": "All find attraction. They span 0.21 eV, or 14% of their mean size.", "by_place": {"about": "PBEsol's binding at each unlike place that it relaxed, on the relaxations' mesh, plus the finer meshes' change of the best place's binding. So the other rows can be 0.1 eV off.", "columns": ["x from the core's middle (Å)", "y", "the clean site's volume (% over the crystal's)", "nearest atoms", "binding (eV)"], "rows": [[-0.2, -0.8, -3.3, "12 Mo at 2.42–2.92 Å", 1.49], [0.7, -0.8, -3.4, "12 Mo at 2.42–2.94 Å", 1.45], [-1.9, -0.8, -2.7, "12 Mo at 2.42–3.00 Å", 1.24], [-0.2, -3.0, -4.9, "14 Mo at 2.59–3.17 Å", 0.41], [0.9, 1.7, 15.5, "10 Mo at 2.53–2.97 Å", 0.38], [-4.7, -13.9, 0.0, "14 Mo at 2.70–3.11 Å", -0.03, "between the dislocations"]]}, "structures_in_PBEsol": {"about": "Of the main states. Atoms are given in Å from the guest, with z along the line, and at the core y normal to {110}. The crystal's nearest neighbours are 2.71 Å apart. A Löwdin charge depends on its basis, and suits only a comparison of the two places.", "clean_core": {"atoms_unlike_the_crystal's_by_common_neighbour_analysis_in_7.67_ang_of_line": {"other": 12}}, "at_the_core": {"ang_from_the_core's_middle": 0.8, "side": "the extra half-plane's (compressed)", "clean_site's_Voronoi_volume_percent_over_the_crystal's": -3.3, "nearest_atoms": "12 Mo at 2.42–2.92 Å", "ang_off_its_site": 0.16, "host_atoms_that_moved_over_0.3_bonds": 0, "Lowdin_charge_e": 0.43, "moment_added_to_the_cell_muB": 0.0, "atoms": ["Ni 0.00 0.00 0.00", "Mo -2.40 0.33 -0.09", "Mo 2.40 0.31 0.10", "Mo 0.87 -2.06 -1.27", "Mo -0.87 -2.06 1.28", "Mo -0.80 0.17 -2.60", "Mo 0.81 0.17 2.60", "Mo 0.57 2.42 1.26", "Mo -0.60 2.42 -1.25", "Mo 1.60 0.20 -2.41", "Mo -1.70 -2.00 -1.26", "Mo -1.60 0.21 2.42", "Mo 1.70 -2.01 1.27", "Mo 2.70 2.58 -1.21", "Mo -2.72 2.59 1.23"]}, "in_the_perfect_crystal": {"nearest_atoms": "14 Mo at 2.71–3.08 Å", "ang_off_its_site": 0.01, "host_atoms_that_moved_over_0.3_bonds": 0, "Lowdin_charge_e": 0.43, "moment_added_to_the_cell_muB": 0.0, "atoms": ["Ni 0.00 0.00 0.00", "Mo 0.90 -2.21 -1.29", "Mo 2.72 0.01 0.00", "Mo -0.91 -2.22 1.28", "Mo -0.91 2.22 1.28", "Mo 0.90 0.01 2.56", "Mo -2.72 0.01 -0.01", "Mo -0.90 0.01 -2.57", "Mo 0.90 2.23 -1.29", "Mo -1.78 0.00 2.50", "Mo 1.77 -2.17 1.25", "Mo 1.78 0.01 -2.50", "Mo -1.77 -2.17 -1.26", "Mo 1.77 2.18 1.25", "Mo -1.77 2.18 -1.26"]}}, "run_times": ["PBEsol relaxation of the host alone in the dipole's cell, with a search for lower electronic states, in our DFT code (609 atoms): 185 s on one H200.", "a search of a defect's sites and shapes, with the learned potential PET-OMat, 2 runs (216 to 609 atoms): 44 to 129 s each on 16 vCPUs (AMD EPYC, Intel Xeon).", "PBEsol relaxation of the defect in the dipole's cell, with a search for lower electronic states, in our DFT code, 5 runs (609 atoms): 183 to 189 s each on one H200.", "PBEsol relaxation of the defect in the dipole's cell, with a search for lower electronic states, in our DFT code (609 atoms): 204 s on one H100.", "PBEsol single point of the host alone in the dipole's cell, on a finer mesh, in our DFT code (609 atoms): 98 s on one H100.", "PBEsol single point of the defect in the dipole's cell, on a finer mesh, in our DFT code, 2 runs (609 atoms): 100 to 116 s each on one H200.", "r²SCAN single point of the defect in the dipole's cell, with a search for lower electronic states, in our DFT code (609 atoms): 378 s on one H200.", "r²SCAN single point of the host alone in the dipole's cell, with a search for lower electronic states, in our DFT code (609 atoms): 339 s on one H100.", "RPBE single point of the defect in the dipole's cell, with a search for lower electronic states, in our DFT code (609 atoms): 169 s on one H200.", "RPBE single point of the host alone in the dipole's cell, with a search for lower electronic states, in our DFT code (609 atoms): 151 s on one H200.", "PBEsol relaxation of the host alone in the perfect supercell, with a search for lower electronic states, in our DFT code (216 atoms): 730 s on 16 vCPUs (AMD EPYC).", "PBEsol relaxation of the defect in the perfect supercell, with a search for lower electronic states, in our DFT code (216 atoms): 969 s on 16 vCPUs (AMD EPYC).", "PBEsol single point of the host alone in the perfect supercell, on a finer mesh, in our DFT code (216 atoms): 25 s on one H200.", "PBEsol single point of the defect in the perfect supercell, on a finer mesh, in our DFT code (216 atoms): 28 s on one H200.", "r²SCAN single point of the defect in the perfect supercell, with a search for lower electronic states, in our DFT code (216 atoms): 1,931 s on 16 vCPUs (AMD EPYC).", "r²SCAN single point of the host alone in the perfect supercell, with a search for lower electronic states, in our DFT code (216 atoms): 1,361 s on 16 vCPUs (AMD EPYC).", "RPBE single point of the defect in the perfect supercell, with a search for lower electronic states, in our DFT code (216 atoms): 919 s on 16 vCPUs (AMD EPYC).", "RPBE single point of the host alone in the perfect supercell, with a search for lower electronic states, in our DFT code (216 atoms): 723 s on 16 vCPUs (AMD EPYC)."]}